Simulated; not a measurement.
{"series": "Adsorption of compounds of Zr on Si(100)-(2×1), with one H on each dimer atom", "what_changes": "the ligands", "about": "These values are gathered from the members' own records, and the series may have further members that aren't given here. A pair of members is compared in the methods that have both. The methods disagree on it if two put it in opposite orders, each by more than any stated margin, and it's otherwise too close to tell if one is within that margin. Signs are counted likewise. A percentage is null where the mean size is within the margin. Agreement between methods doesn't show that they're right.", "quantities": [{"quantity": "adsorption energy, in eV", "methods_and_checks": ["Plane-wave PAW DFT, with one adsorbate in a periodic slab's cell. A learned potential proposed the poses, r²SCAN+rVV10 relaxed the best, and the other functionals took its lowest structure, which they relaxed again on metals and left as it was elsewhere, so another form may be lower in them. Each value is for the lowest structure found in which the adsorbate stays whole, counted from the clean slab and the free adsorbate, and is negative for binding. A member that reacted in every start, or in effect in its lowest structure, is missing. Reactions weren't searched for and no barrier was calculated, so a member with no remark on a lower product may be only metastable too. Members can also differ in their cell, as each one's coverage shows, and unlike surfaces in their slab's thickness and in how fully they're ended."], "members": [{"member": "ZrCl4", "note": "0.8 per nm²; Zr bonded to the surface's H at 2.34 Å; its class is unchecked against measurements", "r²SCAN+rVV10": -0.47, "rev-vdW-DF2": -0.44, "RPBE-D3": -0.44, "HSE06-D3": -0.71, "ωB97M-V": -0.59}, {"member": "Zr(NMe2)4", "note": "0.8 per nm²; no bond to the surface; its class is unchecked against measurements", "r²SCAN+rVV10": -0.67, "rev-vdW-DF2": -0.64, "RPBE-D3": -0.64, "HSE06-D3": -0.82, "ωB97M-V": -0.81}, {"member": "ZrCp(NMe2)3", "note": "0.8 per nm²; no bond to the surface; its class is unchecked against measurements", "r²SCAN+rVV10": -0.68, "rev-vdW-DF2": -0.64, "RPBE-D3": -0.62, "HSE06-D3": -0.82, "ωB97M-V": -0.82}, {"member": "Zr(NEtMe)4", "note": "0.4 per nm²; no bond to the surface; its class is unchecked against measurements. ", "r²SCAN+rVV10": -0.71, "rev-vdW-DF2": -0.67, "RPBE-D3": -0.64, "HSE06-D3": -0.86, "ωB97M-V": -0.88}], "agreement": {"margin": 0.05, "all methods": {"on_each_member's_sign": {"agree": 4, "disagree": 0}, "on_each_pair's_order": {"agree": 3, "disagree": 0, "too_close_to_tell": 3}}, "rev-vdW-DF2 against r²SCAN+rVV10": {"on_each_member's_sign": {"agree": 4, "disagree": 0}, "on_each_pair's_order": {"agree": 3, "disagree": 0, "too_close_to_tell": 3}, "mean_difference": 0.035, "mean_absolute_difference_as_percent_of_the_mean_size": 5.5, "mean_absolute_difference_in_changes_between_members_as_percent_of_their_mean_size": 5.5}, "RPBE-D3 against r²SCAN+rVV10": {"on_each_member's_sign": {"agree": 4, "disagree": 0}, "on_each_pair's_order": {"agree": 3, "disagree": 0, "too_close_to_tell": 3}, "mean_difference": 0.0475, "mean_absolute_difference_as_percent_of_the_mean_size": 7.5, "mean_absolute_difference_in_changes_between_members_as_percent_of_their_mean_size": 20.5}, "HSE06-D3 against r²SCAN+rVV10": {"on_each_member's_sign": {"agree": 4, "disagree": 0}, "on_each_pair's_order": {"agree": 3, "disagree": 0, "too_close_to_tell": 3}, "mean_difference": -0.17, "mean_absolute_difference_as_percent_of_the_mean_size": 26.9, "mean_absolute_difference_in_changes_between_members_as_percent_of_their_mean_size": 41.1}, "ωB97M-V against r²SCAN+rVV10": {"on_each_member's_sign": {"agree": 4, "disagree": 0}, "on_each_pair's_order": {"agree": 3, "disagree": 0, "too_close_to_tell": 3}, "mean_difference": -0.142, "mean_absolute_difference_as_percent_of_the_mean_size": 22.5, "mean_absolute_difference_in_changes_between_members_as_percent_of_their_mean_size": 20.5}}}]}